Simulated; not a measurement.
{"reaction": "CuI + CH3OH → CuH(CH3O)I", "what": "Oxidative addition in the gas: the metal inserts into the O–H bond of CH3OH.", "about": "One reaction of two uncharged molecules in the gas. The first is a precursor for atomic layer or chemical vapour deposition, a fragment of one or the product of its earlier exchanges, and the other a co-reactant, etchant, by-product or radical that it may meet. Such reactions run where doses overlap, and are only analogues of those on a surface. The reaction was listed by rule, so the same pair may react faster in another way, and its molecules may never have been made. Each is taken as a monomer, though some, such as BH3 and many of Al's, dimerise. Formulas show which atoms are joined, and no multiple bonds.", "method": {"program": "PySCF 2.15.1, in Gaussian basis sets with density fitting. Elements beyond Kr have scalar-relativistic core potentials, and lighter ones no relativity.", "search": "The learned potential OrbMol-v2 searched each molecule's shapes, conformers and spins. It sought the path from random guesses with the bonds half made, and by drawing the free molecules together, and followed each saddle down on both sides. Isomers of one complex are taken to interconvert freely.", "structures": "The lowest few forms of each molecule and the lowest path's saddles were relaxed in ωB97X-D3(BJ), in def2-TZVP with def2-SVP on C and H. So were that path's intermediates, and the reactants' complex and the deepest one where the potential binds them by over 34 kJ/mol, in one whole spin. That functional also gave the harmonic vibrations (by finite differences), the dipoles, the Mayer bond orders and the Hirshfeld charges, whose free atoms are spherical, spin-restricted Hartree–Fock ones.", "energies": "Single points on those structures in def2-TZVPD, with no counterpoise correction. ωB97M-V is the main method, and each molecule has the spin that is lowest in it. Open shells are unrestricted, and so is a singlet saddle, pair's complex or molecule with a partly filled d shell, where ωB97X-D3(BJ) finds that lower. Those states were tested for stability only in that functional, from which the others start. The d⁰ molecules of Cr, Ru and Os were tested too, unless a doubt says otherwise, but are taken as open shells only where all four functionals prefer that by 8 kJ/mol or more, since exact exchange favours it. Other singlet molecules are restricted and untested. r²SCAN has no exact exchange, and usually puts barriers too low. Spin–orbit coupling is left out, but for the levels of free O, OH and halogen atoms, which are from separate first-order PBE0 runs in our DFT code.", "CCSD(T)": "On restricted Hartree–Fock orbitals with a frozen core, in def2-TZVPP, plus MP2's change on going to def2-QZVPP. It isn't extrapolated to a complete basis. Transition metals' outer s and p shells, and the d shells of Ga to Br and In to I, are correlated in these valence bases with no counterpoise correction, which overbinds their saddles and complexes (by up to 26 kJ/mol, or 39%, in a few tests in MP2).", "thermal_terms": "Ideal gases at 1 bar, of rigid rotors with unscaled harmonic vibrations, each in one conformer. The entropy of modes under about 100 cm⁻¹ is damped by Grimme's formula. All the methods share these terms.", "rates": "Transition-state theory from the free reactants over each saddle, with Eckart's tunnelling. That is in series with their meeting, as hard spheres 5 Å across, and with the products' parting, by detailed balance with such a meeting (or for a single product, with its falling apart at kT/h). They're forward rates, in the limit of high pressure, with any complex in a steady state. An error of 10 kJ/mol changes one eightfold at 300 °C. The shared entropies' error can be tenfold too, and isn't in the spread."}, "known_errors": ["Against measurements on small molecules, ωB97M-V missed three of our five marks. Its reaction enthalpies are off by 7 kJ/mol on average (8%) in 27 cases with no transition metal, which passed, and by 20 (24%) in 14 with one, which missed. Its 16 rates of abstraction are off threefold on average, which passed. Its 12 other rates are off twentyfold, and their changes between like cases by 106%, which missed. The worst are its only two of transition metals: Ti(NMe2)4 with NH3 is ten million times too slow, for no known reason, and Fe(CO)4 with H2, which changes spin, 20,000 times too fast. Its 20 activation energies are off by 7 kJ/mol (42%), which missed. In that order CCSD(T), which lacks that Ti case, is off by 6%, 16%, elevenfold, eightfold and 21%. Four more cases have no calculated rate. Nearly all the rates are of silanes and germanes, and none is of Mo, W, Ru, Rh or Ir, nor of an exchange between centres, a silylation, an addition to an oxo or a transfer of O.", "In 47 random cases with a rate, most of them small, a separate search from other random starts gave one over ten times higher in 1 (2%), by 300,000 times, and over ten times lower in 2.", "DFT refines only the potential's lowest saddle for a stage, unless that fails. "], "caution": "Some of these results are doubtful; see the notes after them.", "molecules": {"CuI": {"spin": "singlet", "charges_e": ["Cu +0.36"], "dipole_D": 5.15, "symmetry_number": 1}, "CH3OH": {"spin": "singlet", "reacting_bonds": ["O–H 0.96 Å, order 0.98"], "charges_e": ["O -0.26"], "dipole_D": 1.78, "symmetry_number": 1}, "CuH(CH3O)I": {"spin": "triplet", "reacting_bonds": ["Cu–O 1.81 Å, order 0.75", "Cu–H 1.57 Å, order 0.70"], "charges_e": ["Cu +0.42"], "dipole_D": 3.93, "symmetry_number": 1}}, "the_parted_bond_in_the_product": "O–H 2.67 Å, order 0.03", "reaction_enthalpy_at_298_K_kJ_mol": {"ωB97M-V": 236.7, "PW6B95-D3(BJ)": 211.2, "PBE0-D3(BJ)": 198.0, "r²SCAN-D4": 114.0, "CCSD(T)": 246.2, "range": "132.2 kJ/mol, 66% of their mean size", "signs": "agree"}, "of_which_zero_point_kJ_mol": -17.9, "reaction_entropy_at_298_K_J_mol_K": -101.1, "ωB97M-V_reaction_free_energy_at_1_bar_kJ_mol": {"100 °C": 275.1, "200 °C": 286.0, "300 °C": 296.6, "400 °C": 307.1}, "paths": [{"whole_spin": "singlet", "tries": 264, "path": "None was found, which doesn't show that the reaction is slow.", "lowest_complexes_found": [{"what": "the reactants' complex", "enthalpy_over_the_free_reactants_at_298_K_kJ_mol": {"ωB97M-V": -104.9, "PW6B95-D3(BJ)": -99.5, "PBE0-D3(BJ)": -103.6, "r²SCAN-D4": -121.2, "range": "21.7 kJ/mol, 20% of their mean size", "signs": "agree"}, "entropy_at_298_K_J_mol_K": -129.7, "parting": ["O–H 0.96 Å, order 0.95"], "forming": ["Cu–O 1.98 Å, order 0.34", "Cu–H 2.54 Å, order 0.00"], "charge_on_the_first_reactants_atoms_e": -0.21}]}, {"whole_spin": "triplet", "tries": 240, "path": "The lowest found. A lower one may exist.", "stages": [{"saddle_between": "the reactants' complex and the product, by descents in DFT", "imaginary_mode_cm-1": "1406i", "enthalpy_over_the_free_reactants_at_298_K_kJ_mol": {"ωB97M-V": 290.2, "PW6B95-D3(BJ)": 271.7, "PBE0-D3(BJ)": 255.3, "r²SCAN-D4": 194.2, "CCSD(T)": 284.3, "range": "96.0 kJ/mol, 37% of their mean size", "signs": "agree"}, "of_which_zero_point_kJ_mol": -16.1, "entropy_at_298_K_J_mol_K": -122.2, "parting": ["O–H 1.35 Å, order 0.34"], "forming": ["Cu–O 1.91 Å, order 0.57", "Cu–H 1.75 Å, order 0.57"], "charge_on_the_first_reactants_atoms_e": 0.14, "spin_on_them": 1.18, "structure_Å": "Cu 0.00 0.00 0.00; I -2.26 -0.78 -0.20; C 1.76 -2.17 -0.69; H 1.06 -2.89 -1.14; H 2.77 -2.35 -1.09; H 1.78 -2.31 0.40; O 1.35 -0.85 -1.05; H 1.74 0.08 -0.15"}]}], "rates": {"whole_spin": "triplet", "caution": "The singlet path has no rate, and may lie lower, so the real rate may be far higher than the one given.", "°C": [100, 200, 300, 400], "log10_rate_constant_cm3_per_molecule_and_s": {"ωB97M-V": [-52.8, -44.4, -38.8, -34.8], "PW6B95-D3(BJ)": [-50.2, -42.3, -37.1, -33.3], "PBE0-D3(BJ)": [-47.9, -40.5, -35.6, -32.1], "r²SCAN-D4": [-39.4, -33.8, -30.0, -27.3], "CCSD(T)": [-52.0, -43.7, -38.2, -34.3], "range": [13.4, 10.6, 8.8, 7.5]}, "ωB97M-V_log10_chance_per_collision": [-43.4, -35.0, -29.5, -25.5], "ωB97M-V_limited_at_300_°C_by": "a saddle", "ωB97M-V_tunnelling_factor_at_the_highest_saddle": [4.3, 2.3, 1.7, 1.5]}, "doubts": ["A single product has to lose its energy in collisions, so at a reactor's low pressure the rate can be far lower, or the product may fall apart in another way.", "The singlet path has no rate, and may lie lower, so the real rate may be far higher than the one given.", "Some of these results are doubtful; see the notes after them."], "notes_on_the_results": {"caution": ["No singlet minimum was found for CuH(CH3O)I. In ωB97X-D3(BJ) every such start rearranged, the best to a form at least 356 kJ/mol lower, in which a new O–H bond has formed and a ligand has left the Cu. So the values below are for a high-lying triplet, and not for what the pair would really form."], "doubts": ["CCSD(T) is unsure for CuH(CH3O)I, whose T1 diagnostic is 0.066.", "In ωB97X-D3(BJ) CuH(CH3O)I has a singlet form at least 356 kJ/mol lower, in which a new O–H bond has formed and a ligand has left the Cu, so it may not last.", "CCSD(T) is unsure for the triplet saddle, whose T1 diagnostic is 0.047.", "The rate is the triplet path's, which the reactants in their lowest spins can reach only by a change of spin. That crossing wasn't calculated, and can make it far slower."]}, "run_times": ["search over shapes, conformers and spins, with the learned potential OrbMol-v2, 3 runs (2 to 8 atoms): 12 to 24 s each on 4 vCPUs (AMD EPYC).", "ωB97X-D3(BJ) relaxations and vibrations, and single points in four functionals, in PySCF, 3 runs (2 to 8 atoms): 67 to 1,205 s each on 16 vCPUs (AMD EPYC, Intel Xeon).", "ωB97X-D3(BJ) relaxations and vibrations, and single points in four functionals, in PySCF (6 atoms): 31 s on 4 vCPUs (AMD EPYC).", "search for a reaction's path, with the learned potential OrbMol-v2, 4 runs (8 atoms): 120 to 301 s each on 16 vCPUs (AMD EPYC).", "ωB97X-D3(BJ) relaxation of a complex, its vibrations, and single points in four functionals, in PySCF (8 atoms): 218 s on 8 vCPUs (Intel Xeon).", "ωB97X-D3(BJ) saddle search and vibrations, and single points in four functionals, in PySCF (8 atoms): 1,048 s on 8 vCPUs (AMD EPYC).", "CCSD(T) in a triple-zeta basis, and MP2 in that and a quadruple-zeta one, in PySCF, 2 runs (8 atoms): 2,602 to 3,512 s each on 16 vCPUs (AMD EPYC).", "CCSD(T) in a triple-zeta basis, and MP2 in that and a quadruple-zeta one, in PySCF, 2 runs (2 to 6 atoms): 21 to 81 s each on 4 vCPUs (AMD EPYC)."]}